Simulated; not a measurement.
{"formula": "Y3NiZn3", "space_group": "Imm2", "property": "Bader charges", "method": {"name": "r²SCAN, with Bader's analysis of the density", "program": "our DFT code", "known_error": "In our tests on over 100 crystals, our DFT code's and VASP's mean charges of an element differed by 0.01 e in the median, and by about 0.3 e at most, in perchlorates, where our DFT code's match a calculation with all the electrons."}, "notes": ["Sites are numbered by element in the order of the structure's list, and are given only where an element's atoms differ by 0.05 e or more.", "A Bader charge is not an oxidation state: in a salt it's usually smaller, and in an alloy it also counts how the atoms share the space.", "Our own script averages the atoms' charges, and gives any maximum of the density on a bond between two like atoms of a non-metal or metalloid to those atoms.", "Electrons between the atoms, as in an electride, count as an atom's unless the density has a maximum there."], "caution": "The crystal's structure or ground state is in some doubt; see the notes after the results.", "structure": {"cell": {"a": 3.763, "b": 4.33, "c": 18.34}, "sites": [["Y", "2a", 0, 0, 0], ["Y", "2a", 0, 0, 0.3703], ["Y", "2b", 0, 0.5, 0.1738], ["Ni", "2b", 0, 0.5, 0.6112], ["Zn", "2a", 0, 0, 0.544], ["Zn", "2a", 0, 0, 0.8188], ["Zn", "2b", 0, 0.5, 0.7421]], "relaxed_in": "r²SCAN", "starting_structure": "a guess, made by putting other elements into a known structure and scaling its cell"}, "values": {"mean_charges_e": {"Y": 1.53, "Ni": -1.17, "Zn": -1.14}, "charges_of_unlike_sites_e": {"Y1": 1.46, "Y2": 1.45, "Y3": 1.69, "Zn1": -1.26, "Zn2": -1.33, "Zn3": -0.83}, "mean_basin_volumes_Å3": {"Y": 17.9, "Ni": 20.7, "Zn": 25.0}}, "ground_state": {"method": "r²SCAN", "program": "our DFT code", "energy_above_hull_meV_per_atom": 36, "magnetic_order": "ferromagnetic", "kind_of_order_is_decided_in_this_method": false}, "notes_on_the_results": {"notes": ["The remaining notes are on the crystal's structure and ground state.", "The magnetic order is undecided, since a rougher run with opposed spins, which are slight within the atomic spheres, ended near or below parallel spins and wasn't followed up. DFT often gives a metal weak moments that the real one lacks, so this one's may not be real."]}, "run_times": {"this_property": ["Our DFT code, r²SCAN single point with Bader charges, 2 runs (7 atoms, 640 k-points, spin-polarised): 76 s to 2.9 min each on 16 vCPUs (AMD EPYC)."]}}